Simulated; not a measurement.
{"title": "Br dissolved in TiSi, between its sites and at its vacancies", "series": ["Br in silicides, at vacancies", "Br in silicides, between the sites", "Light impurities in TiSi, at Si vacancies", "Light impurities in TiSi, at Ti vacancies", "Light impurities in TiSi, between the sites"], "method": "Plane-wave PAW DFT in VASP 6.6.1, in a neutral periodic cell of the ideal crystal, of fixed size, with no spin–orbit coupling. The supercells have no spin, though PBEsol tested the guest's main structures for a moment. The learned potentials PET-MAD-S 1.6 and PET-OMat-S 1.0 proposed structures and shaped the optimiser's steps, and give none of the values. r²SCAN relaxed them with quicker settings: a coarse 2×2×2 k-mesh, a smearing of 0.2 eV, a cutoff of 400 eV, and softer PAW datasets, some with fewer semicore shells. Those also gave the guest's force constants, by central differences with the host held still. Its final energies are single points at 500 eV, with the recommended or harder datasets, on a 5×5×5 mesh in the coarse mesh's density (Harris's energy), extrapolated from a smearing of 0.1 eV to none. For those each structure was given any symmetry that it had within 0.1 Å, and stretched to those datasets' lattice, which was relaxed at 800 eV. r²SCAN+rVV10, PBEsol and RPBE gave single points at those structures on the coarse mesh, stretched to each one's own lattice (for r²SCAN+rVV10 only to first order, by the pressure), and take r²SCAN's correction for the mesh and its force constants. Each relaxed its own gases and elements.", "search": "Each potential relaxed the guest from starts all over the crystal and within 2.8 Å of each vacancy, and shook the lowest forms. Forms with a neighbour of another element in the vacancy, and the guest at that neighbour's site, were also sought. r²SCAN screened the unlike low ones by single points, and relaxed the likeliest. A lower form can be missed, and the guest meets no other defect or guest. Twenty random cases were searched again, harder and from another seed but with the same potentials. They gave no lower interstitial, and one trap that was 0.04 eV lower. ", "definitions": "A solution energy is that of putting one guest atom in the crystal, in the lowest form found, and is positive where that costs energy. It's static unless it has the zero-point energies, of the guest and the gas alone. At a vacancy the guest may take the empty site or lie beside it, and the removed atom joins its own pure element (diamond-cubic Si; hexagonal close-packed Ti), so those energies are lower in a crystal that is poor in that element, and the sites are not for one equilibrium. A binding energy is that gained when an interstitial guest meets a vacancy that is already there. A solubility is the guests per host atom in equilibrium with 1 bar of each named gas, for an ideal gas and guests that don't meet. Above about −2 it only says how far the guest's activity must fall for the solution to be dilute, and any compound that the guest forms with the host would cap it. Values at a temperature count the guest's own harmonic vibrations and its equivalent places, but not the host's vibrations, expansion, melting or changes of phase, which can be worth a decade or two. A relaxation volume is the defect's swelling of the crystal at a fixed shape: the rise in the cell's pressure times its volume, over the bulk modulus for an even scaling of the perfect crystal. A free crystal's can differ much where the crystal is anisotropic or its atoms shift under pressure, and a small one even in sign. The strain energy is roughly what the even swelling would release, and hasn't been taken off.", "known_errors": "We found no sound measurement for this sort of guest and host, so these values are unchecked. In tests, a still finer mesh moved solution and binding energies by up to 0.07 eV (6%) in eight cases, harder datasets at 600 eV by up to 0.04 eV (1%) in six, and a self-consistent density moved five solution energies by up to 0.03 eV (1%). Seventeen metals' vacancies were within 3% of a second program's. The fine mesh's own correction can be 0.6 eV (20 to 60%), so the other methods, which borrow it, aren't wholly independent. The cell's size wasn't tested. Relaxation volumes come from the coarse mesh, and were up to 12% off for five interstitials, and probably about 20% for copper's vacancy, though one doubtful test gave 50%.", "doubts": ["Some of these results are doubtful; see the notes after them."], "host": {"name": "TiSi", "structure": "FeB type", "space_group": "Pnma (62)", "r²SCAN lattice constants, Å": [6.513, 3.634, 4.994], "r²SCAN bulk modulus, under a uniform stretch with no relaxation, GPa": 155, "supercell": "96 sites, about 12 Å or more from their images", "formation energy, eV per atom": {"r²SCAN": -0.8, "r²SCAN+rVV10": -0.82, "PBEsol": -0.85, "RPBE": -0.74}, "r²SCAN mean Bader charges, e": {"Ti": 1.23, "Si": -1.23}}, "forms": {"as an interstitial": {"solution energy, eV": {"from Br₂ gas": {"static": {"r²SCAN": 6.54, "r²SCAN+rVV10": 6.38, "PBEsol": 5.97, "RPBE": 6.47}, "with zero-point energies": {"r²SCAN": 6.57, "r²SCAN+rVV10": 6.41, "PBEsol": 6.0, "RPBE": 6.5}}, "from HBr, leaving H₂": {"static": {"r²SCAN": 7.08, "r²SCAN+rVV10": 6.91, "PBEsol": 6.5, "RPBE": 6.95}, "with zero-point energies": {"r²SCAN": 7.09, "r²SCAN+rVV10": 6.93, "PBEsol": 6.51, "RPBE": 6.96}}}, "agreement": "r²SCAN, r²SCAN+rVV10, PBEsol and RPBE put the static solution energy from Br₂ gas from 5.97 to 6.54 eV, a spread of 9% of r²SCAN's value.", "log₁₀ of the solubility in this form": {"under Br₂": {"100 °C": {"r²SCAN": -93.8, "r²SCAN+rVV10": -91.7, "PBEsol": -86.1, "RPBE": -92.7}, "400 °C": {"r²SCAN": -54.1, "r²SCAN+rVV10": -53.0, "PBEsol": -49.8, "RPBE": -53.5}, "800 °C": {"r²SCAN": -35.6, "r²SCAN+rVV10": -34.9, "PBEsol": -33.0, "RPBE": -35.3}}, "under HBr and H₂": {"100 °C": {"r²SCAN": -101.5, "r²SCAN+rVV10": -99.3, "PBEsol": -93.6, "RPBE": -99.6}, "400 °C": {"r²SCAN": -58.6, "r²SCAN+rVV10": -57.4, "PBEsol": -54.2, "RPBE": -57.5}, "800 °C": {"r²SCAN": -38.6, "r²SCAN+rVV10": -37.8, "PBEsol": -35.8, "RPBE": -37.9}}}, "r²SCAN's lowest form": {"form": "The guest is on a site of Si, 0.55 Å from its centre. An atom of Si (3.6 Å from the guest) lies off the sites, or shares one.", "guest's nearest atoms' distances, Å": {"Ti": [2.32, 2.55, 2.55, 2.57, 2.57], "Si": [2.86, 2.86]}, "guest's Bader charge, e": -0.92, "guest's Bader volume, Å³": 19.7, "quanta of the guest's vibrations, meV": [23, 25, 31], "relaxation volume, Å³": 27.4, "strain energy of the fixed cell, eV": 0.26, "atoms around the guest (x y z from it, Å)": "Ti 0.87 0.00 2.16; Ti -1.67 1.83 0.60; Ti -1.67 -1.83 0.60; Ti 1.69 1.83 -0.63; Ti 1.69 -1.83 -0.63; Si -0.82 1.84 -2.02; Si -0.82 -1.84 -2.02; Si 3.16 0.00 0.58; Ti 0.97 0.00 -3.15; Ti -2.93 0.00 -1.75"}, "other low forms": [{"static energy over that form, eV": {"r²SCAN": 0.05, "r²SCAN+rVV10": 0.05, "PBEsol": 0.03, "RPBE": 0.02}, "in r²SCAN": {"form": "The guest is on a site of Si, 0.59 Å from its centre. An atom of Si (3.4 Å from the guest) lies off the sites, or shares one.", "guest's nearest atoms' distances, Å": {"Ti": [2.33, 2.55, 2.56, 2.56, 2.57], "Si": [2.9, 2.91]}, "guest's Bader charge, e": -0.9, "guest's Bader volume, Å³": 19.6, "quanta of the guest's vibrations, meV": [23, 25, 29], "relaxation volume, Å³": 28.0, "strain energy of the fixed cell, eV": 0.27, "atoms around the guest (x y z from it, Å)": "Ti 0.87 0.02 2.16; Ti -1.62 -1.88 0.58; Ti -1.33 2.02 0.84; Ti 1.67 1.84 -0.64; Ti 1.68 -1.84 -0.64; Si -0.71 -1.89 -2.08; Si -0.74 1.86 -2.11; Si 3.15 0.00 0.54; Ti 0.65 -0.01 -3.20; Ti -2.57 -0.29 -2.06; Si -2.76 1.77 -0.98; Si -3.40 0.01 0.50"}}]}, "at the Si vacancy": {"lone vacancy's formation energy, eV": {"r²SCAN": 2.84, "r²SCAN+rVV10": 2.94, "PBEsol": 3.0, "RPBE": 2.55}, "solution energy, with the making of the vacancy, eV": {"from Br₂ gas": {"static": {"r²SCAN": 2.93, "r²SCAN+rVV10": 2.78, "PBEsol": 2.69, "RPBE": 3.17}, "with zero-point energies": {"r²SCAN": 2.96, "r²SCAN+rVV10": 2.81, "PBEsol": 2.72, "RPBE": 3.2}}, "from HBr, leaving H₂": {"static": {"r²SCAN": 3.47, "r²SCAN+rVV10": 3.31, "PBEsol": 3.22, "RPBE": 3.64}, "with zero-point energies": {"r²SCAN": 3.48, "r²SCAN+rVV10": 3.32, "PBEsol": 3.23, "RPBE": 3.66}}}, "binding energy, eV": {"static": {"r²SCAN": 6.44, "r²SCAN+rVV10": 6.55, "PBEsol": 6.28, "RPBE": 5.85}, "with zero-point energies": {"r²SCAN": 6.44, "r²SCAN+rVV10": 6.55, "PBEsol": 6.28, "RPBE": 5.85}}, "agreement": "r²SCAN, r²SCAN+rVV10, PBEsol and RPBE put the static binding energy from 5.85 to 6.55 eV, a spread of 11% of r²SCAN's value.", "log₁₀ of the vacancies per host atom that would trap half of the guests": {"100 °C": {"r²SCAN": -87.1, "r²SCAN+rVV10": -88.5, "PBEsol": -84.9, "RPBE": -79.0}, "400 °C": {"r²SCAN": -48.2, "r²SCAN+rVV10": -49.0, "PBEsol": -47.0, "RPBE": -43.7}, "800 °C": {"r²SCAN": -30.2, "r²SCAN+rVV10": -30.7, "PBEsol": -29.4, "RPBE": -27.3}}, "in r²SCAN": {"form": "The guest is on a site of Si, 0.59 Å from its centre.", "guest's nearest atoms' distances, Å": {"Ti": [2.32, 2.55, 2.55, 2.55, 2.55], "Si": [2.88, 2.88]}, "guest's Bader charge, e": -0.91, "guest's Bader volume, Å³": 19.5, "quanta of the guest's vibrations, meV": [24, 25, 31], "relaxation volume, Å³": 10.1, "strain energy of the fixed cell, eV": 0.03, "atoms around the guest (x y z from it, Å)": "Ti 0.85 0.00 -2.15; Ti -1.66 1.84 -0.58; Ti -1.66 -1.84 -0.58; Ti 1.66 1.83 0.63; Ti 1.66 -1.83 0.63; Si -0.82 1.83 2.07; Si -0.82 -1.83 2.07; Si 3.14 0.00 -0.54; Ti 0.63 0.00 3.19; Ti -2.63 0.00 1.96; Si -3.45 0.00 -0.48"}}, "at the Ti vacancy": {"lone vacancy's formation energy, eV": {"r²SCAN": 3.41, "r²SCAN+rVV10": 3.51, "PBEsol": 3.43, "RPBE": 3.1}, "solution energy, with the making of the vacancy, eV": {"from Br₂ gas": {"static": {"r²SCAN": 5.28, "r²SCAN+rVV10": 5.11, "PBEsol": 4.67, "RPBE": 5.2}, "with zero-point energies": {"r²SCAN": 5.31, "r²SCAN+rVV10": 5.13, "PBEsol": 4.69, "RPBE": 5.22}}, "from HBr, leaving H₂": {"static": {"r²SCAN": 5.82, "r²SCAN+rVV10": 5.64, "PBEsol": 5.2, "RPBE": 5.68}, "with zero-point energies": {"r²SCAN": 5.83, "r²SCAN+rVV10": 5.65, "PBEsol": 5.2, "RPBE": 5.69}}}, "binding energy, eV": {"static": {"r²SCAN": 4.67, "r²SCAN+rVV10": 4.79, "PBEsol": 4.74, "RPBE": 4.37}, "with zero-point energies": {"r²SCAN": 4.67, "r²SCAN+rVV10": 4.79, "PBEsol": 4.74, "RPBE": 4.37}}, "agreement": "r²SCAN, r²SCAN+rVV10, PBEsol and RPBE put the static binding energy from 4.37 to 4.79 eV, a spread of 9% of r²SCAN's value.", "log₁₀ of the vacancies per host atom that would trap half of the guests": {"100 °C": {"r²SCAN": -63.4, "r²SCAN+rVV10": -65.0, "PBEsol": -64.2, "RPBE": -59.2}, "400 °C": {"r²SCAN": -35.2, "r²SCAN+rVV10": -36.0, "PBEsol": -35.6, "RPBE": -32.8}, "800 °C": {"r²SCAN": -22.1, "r²SCAN+rVV10": -22.6, "PBEsol": -22.3, "RPBE": -20.6}}, "in r²SCAN": {"form": "The guest lies 1.2 Å from the nearest site, which is one of Si. Sites with no atom of their own within 0.7 Å: Si (1.2 Å from the guest), Ti (1.4 Å from the guest). An atom of Si (2.4 Å from the guest) lies off the sites, or shares one.", "guest's nearest atoms' distances, Å": {"Si": [2.42, 3.05, 3.15, 3.15], "Ti": [2.58, 2.58, 2.67, 2.67]}, "guest's Bader charge, e": -0.8, "guest's Bader volume, Å³": 20.2, "quanta of the guest's vibrations, meV": [21, 21, 25], "relaxation volume, Å³": 9.1, "strain energy of the fixed cell, eV": 0.03, "atoms around the guest (x y z from it, Å)": "Si 1.19 0.00 2.11; Ti -1.80 1.85 -0.03; Ti -1.80 -1.85 -0.03; Ti 1.51 1.81 -1.24; Ti 1.51 -1.81 -1.24; Si 3.05 0.00 -0.11; Si -0.93 1.83 2.39; Si -0.93 -1.83 2.39; Si -0.88 1.75 -2.55; Si -0.88 -1.75 -2.55; Si 2.38 1.89 1.29; Si 2.38 -1.89 1.29"}}}, "notes_on_the_results": {"doubts": ["In the lowest interstitial at least one of the host's atoms has left its own site, which may take a high barrier. The values assume that such an atom stays near, though it may go off altogether and leave the guest with a vacancy. By the quicker settings, the guest in the undisturbed crystal lies about 0.3 eV higher, and would have a higher solution energy, a stronger binding to vacancies and perhaps a lower barrier, by up to that much.", "The fixed cell holds 0.26 eV of strain with the lowest interstitial, and in a larger one its energy would probably be lower by half of that or more."]}, "run_times": ["a perfect crystal, relaxed in r²SCAN in VASP, 4 runs (2 to 8 atoms): 74 to 1,187 s each on 32 vCPUs (AMD EPYC, Intel Xeon).", "a perfect crystal, relaxed in PBEsol in VASP, 3 runs (2 to 8 atoms): 35 to 664 s each on 32 vCPUs (AMD EPYC).", "a perfect crystal, relaxed in RPBE in VASP, 3 runs (2 to 8 atoms): 33 to 858 s each on 32 vCPUs (AMD EPYC, Intel Xeon).", "a perfect crystal, relaxed in r²SCAN+rVV10 in VASP, 3 runs (2 to 8 atoms): 77 to 810 s each on 32 vCPUs (AMD EPYC, Intel Xeon).", "a reference gas, relaxed in r²SCAN in VASP, with its vibrations, 3 runs (2 atoms): 171 to 225 s each on 16 vCPUs (AMD EPYC).", "a reference gas, relaxed in PBEsol in VASP, with its vibrations, 3 runs (2 atoms): 78 to 195 s each on 16 vCPUs (AMD EPYC).", "a reference gas, relaxed in RPBE in VASP, with its vibrations, 3 runs (2 atoms): 80 to 177 s each on 16 vCPUs (AMD EPYC).", "a reference gas, relaxed in r²SCAN+rVV10 in VASP, with its vibrations, 3 runs (2 atoms): 389 to 766 s each on 16 vCPUs (AMD EPYC).", "single points in r²SCAN and r²SCAN+rVV10 in VASP, with Bader charges by critic2, and r²SCAN's levels on the fine mesh, 11 runs (95 to 97 atoms): 2,287 to 9,089 s each on 32 vCPUs (AMD EPYC, Intel Xeon).", "a PBEsol single point in VASP, on the coarse mesh, 11 runs (95 to 97 atoms): 454 to 854 s each on 16 vCPUs (AMD EPYC, Intel Xeon).", "a RPBE single point in VASP, on the coarse mesh, 11 runs (95 to 97 atoms): 429 to 691 s each on 16 vCPUs (AMD EPYC, Intel Xeon).", "a search for forms and paths with the learned potential PET-MAD-S 1.6, which only proposes structures (97 atoms): 801 s on 8 vCPUs (AMD EPYC).", "a search for forms and paths with the learned potential PET-OMat-S 1.0, which only proposes structures (97 atoms): 937 s on 8 vCPUs (AMD EPYC).", "the choice of the next runs, with any further paths from the learned potential PET-MAD-S 1.6, 8 runs: 2 to 4 s each on 4 vCPUs (AMD EPYC, Intel Xeon).", "a r²SCAN single point in VASP, to screen a proposed structure, 68 runs (95 to 97 atoms): 393 to 1,101 s each on 16 vCPUs (AMD EPYC, Intel Xeon).", "a r²SCAN relaxation in VASP, with the guest's force constants, 9 runs (96 to 97 atoms): 1,202 to 2,570 s each on 32 vCPUs (AMD EPYC, Intel Xeon).", "a r²SCAN search for a saddle in VASP, with the guest's force constants and a descent to its ends, 4 runs (97 atoms): 5,572 to 7,318 s each on 32 vCPUs (AMD EPYC).", "PBEsol single points in VASP, with and without spin, 4 runs (96 to 97 atoms): 1,114 to 1,255 s each on 16 vCPUs (AMD EPYC).", "a search for single sites' forms with the learned potential PET-MAD-S 1.6, which only proposes structures, 2 runs (95 atoms): 378 to 454 s each on 4 vCPUs (AMD EPYC).", "a search for single sites' forms with the learned potential PET-OMat-S 1.0, which only proposes structures, 2 runs (95 atoms): 264 to 297 s each on 4 vCPUs (AMD EPYC).", "a r²SCAN relaxation in VASP, 2 runs (95 atoms): 628 to 1,103 s each on 32 vCPUs (AMD EPYC, Intel Xeon).", "a search for the guest's forms at a vacancy with the learned potential PET-MAD-S 1.6, which only proposes structures, 4 runs (96 atoms): 136 to 361 s each on 8 vCPUs (AMD EPYC).", "a search for the guest's forms at a vacancy with the learned potential PET-OMat-S 1.0, which only proposes structures, 2 runs (96 atoms): 105 to 121 s each on 8 vCPUs (AMD EPYC)."]}